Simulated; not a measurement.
{"material": "amorphous As₂₂Si₇Te₇₁", "family": "chalcogenide glasses", "design": {"Ge": 0, "As": 22, "Sb": 0, "Si": 7, "Ga": 0, "chalcogens": {"Te": 100}}, "nominal_atomic_percent": {"As": 22, "Si": 7, "Te": 71.0}, "method": "One small cell of this glass, which a learned potential quenched from the melt. r²SCAN-D3 in the DFT code relaxed the atoms without spin, in a cell whose volume the potential had set, and HSE06 was run on the result. A gap lies between a cell's highest filled and lowest empty levels at Γ. The gap without tail states leaves about four orbitals per hundred atoms out of each band. The formation energy is from the elements' crystals, with no correction. The quench is many orders of magnitude faster than any real melt's, and the glass has no hydrogen or pores, so a deposited film may be denser or lighter. This composition may crystallise or unmix when it is really melted. In tests r²SCAN-D3 lowered the potential's resting cells by 20 to 75 meV/atom, so the potential's structures are approximate.", "check_against_measurements": "None of these values has been checked against measurements.", "atoms_in_the_cell": {"As": 18, "Si": 5, "Te": 57}, "shows_crystalline_order": false, "formation_energy_ev_per_atom": 0.094, "r2scan_gap_ev": 0.326, "r2scan_gap_without_tail_states_ev": 1.001, "hse06_gap_ev": 0.509, "hse06_gap_without_tail_states_ev": 1.341, "relaxation": {"converged": true, "steps": 25, "energy_change_ev": -3.675, "largest_force_left_ev_per_angstrom": 0.048}, "structure_from_the_learned_potential": {"cubic_cell_side_angstrom": 13.965, "positions_angstrom": {"As": [[10.818, 4.846, 8.853], [0.519, 2.795, 3.424], [5.487, 3.502, 7.286], [13.573, 5.986, 11.165], [5.569, 5.409, 5.68], [10.542, 12.224, 11.975], [11.28, 12.963, 6.08], [8.905, 5.335, 4.248], [13.261, 1.302, 1.818], [10.995, 4.128, 5.071], [2.947, 13.114, 6.948], [1.159, 1.055, 8.972], [10.267, 10.989, 0.201], [2.199, 3.214, 8.347], [8.378, 1.153, 13.669], [6.132, 2.722, 3.549], [3.415, 2.543, 6.275], [0.005, 7.15, 0.633]], "Si": [[8.393, 3.326, 3.029], [7.967, 3.627, 9.899], [5.972, 0.675, 2.319], [9.249, 10.221, 6.641], [3.674, 12.432, 9.139]], "Te": [[11.655, 10.317, 5.889], [12.865, 11.302, 0.956], [0.592, 6.821, 7.79], [9.031, 9.249, 2.945], [11.276, 8.241, 9.591], [8.526, 7.564, 12.505], [2.594, 10.361, 10.105], [11.819, 7.299, 6.978], [7.26, 9.709, 13.683], [13.511, 2.137, 10.769], [1.295, 1.028, 0.122], [7.717, 8.683, 5.361], [9.936, 4.342, 11.347], [13.89, 11.404, 9.166], [13.653, 13.231, 3.435], [10.88, 0.642, 13.019], [1.027, 7.909, 12.275], [8.986, 9.785, 9.129], [8.567, 1.236, 9.281], [8.955, 3.658, 0.592], [13.964, 4.124, 7.26], [11.651, 13.185, 8.675], [7.115, 13.143, 11.322], [3.129, 4.798, 4.96], [2.07, 12.332, 0.35], [8.654, 12.594, 6.062], [13.16, 11.762, 12.036], [6.161, 11.973, 8.948], [10.264, 1.871, 3.894], [5.039, 9.581, 11.884], [11.043, 8.695, 13.114], [4.219, 13.072, 3.267], [4.835, 12.614, 13.214], [10.853, 2.283, 7.982], [1.747, 5.352, 1.55], [9.777, 6.673, 2.164], [13.85, 1.292, 5.509], [2.949, 9.175, 5.17], [6.039, 5.853, 1.322], [3.117, 0.428, 10.617], [1.29, 9.483, 2.958], [12.387, 5.347, 13.443], [1.236, 11.153, 6.421], [4.953, 7.814, 2.969], [1.42, 4.06, 11.536], [8.19, 13.544, 1.862], [3.371, 9.263, 1.136], [12.831, 4.867, 3.327], [3.805, 5.266, 13.689], [5.864, 3.778, 11.212], [6.985, 1.866, 5.879], [5.181, 12.301, 5.777], [5.178, 7.512, 7.299], [4.983, 1.378, 0.093], [5.731, 6.708, 11.087], [8.349, 5.365, 8.095], [3.479, 6.456, 9.234]]}}, "structure_relaxed_by_dft": {"cubic_cell_side_angstrom": 13.965, "positions_angstrom": {"As": [[11.043, 5.356, 9.177], [0.613, 2.442, 3.238], [5.608, 3.724, 7.326], [0.073, 5.164, 11.34], [5.619, 5.613, 5.693], [10.697, 12.348, 11.686], [11.379, 13.0, 5.868], [9.212, 5.212, 4.108], [13.005, 1.328, 1.58], [11.141, 3.855, 4.998], [3.366, 13.28, 7.01], [1.02, 1.044, 8.786], [10.127, 10.86, 13.584], [2.113, 3.21, 8.394], [8.267, 0.975, 13.593], [6.352, 2.759, 3.605], [3.512, 2.741, 6.354], [13.949, 6.686, 0.695]], "Si": [[8.564, 3.256, 2.883], [8.331, 3.925, 10.122], [6.152, 0.628, 2.553], [9.541, 10.321, 6.429], [3.31, 12.18, 9.145]], "Te": [[11.959, 10.343, 5.728], [12.546, 10.883, 0.795], [0.239, 6.864, 8.118], [9.028, 9.017, 2.857], [11.433, 8.399, 9.426], [7.669, 7.427, 13.658], [2.226, 9.946, 9.311], [11.897, 7.324, 6.631], [6.552, 9.924, 13.57], [13.22, 1.847, 10.61], [0.967, 1.083, 13.747], [8.243, 8.447, 5.42], [10.225, 4.691, 11.61], [13.49, 11.541, 8.927], [12.83, 12.873, 2.689], [10.867, 0.615, 13.083], [0.722, 7.555, 12.294], [9.177, 9.971, 8.932], [8.925, 1.595, 9.334], [8.496, 3.54, 0.408], [0.112, 4.075, 6.966], [11.224, 13.129, 8.472], [7.015, 13.317, 10.965], [3.082, 5.082, 5.269], [1.957, 12.514, 0.632], [8.75, 12.621, 5.744], [13.325, 11.854, 11.707], [5.691, 11.304, 9.717], [10.339, 1.676, 3.727], [4.387, 9.589, 11.808], [10.67, 8.581, 12.424], [4.445, 12.943, 3.415], [4.459, 12.867, 13.32], [11.473, 2.661, 8.41], [2.07, 5.572, 1.917], [10.556, 6.715, 2.43], [13.809, 1.397, 5.513], [2.066, 9.485, 5.713], [5.97, 6.407, 1.897], [2.78, 0.221, 10.608], [0.867, 9.022, 3.323], [12.961, 4.461, 13.712], [1.358, 12.215, 5.718], [5.049, 8.679, 3.082], [2.43, 4.016, 11.645], [8.345, 13.519, 1.84], [2.95, 9.416, 1.457], [13.137, 4.663, 3.389], [3.732, 5.436, 13.672], [6.149, 3.751, 11.268], [7.28, 2.218, 6.006], [5.332, 11.983, 5.848], [5.27, 7.611, 7.379], [4.976, 1.418, 0.449], [5.674, 6.533, 11.195], [8.576, 5.613, 8.272], [3.672, 6.239, 9.182]]}}, "run_times": ["a learned potential's quench at 0.5 K/ps in LAMMPS, 4 melts to a run, 4 runs (400 atoms): 4,513 to 5,137 s each on 4 vCPUs (Intel Xeon).", "a learned potential's quench of 6 small cells in LAMMPS (82 atoms): 162 s on 4 vCPUs (Intel Xeon).", "r²SCAN-D3 relaxation, 6 runs (80 to 82 atoms): 245 to 471 s each on 16 vCPUs (AMD EPYC, Intel Xeon).", "r²SCAN-D3 single point, 6 runs (80 to 82 atoms): 10 to 17 s each on 16 vCPUs (AMD EPYC, Intel Xeon).", "HSE06 single point, 6 runs (80 to 82 atoms): 35 to 65 s each on 16 vCPUs (AMD EPYC, Intel Xeon)."]}